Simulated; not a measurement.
{"material": "Fm-3m TbN(100) on F-43m NbFeSb(110)", "family": "junctions of semiconductors and insulators", "design": {"substrate": "NbFeSb", "film": "TbN", "fit": 1}, "method": "One abrupt interface between two stoichiometric slabs in vacuum, at 0 K, with the film strained to the substrate. Indices are on the axes of each space group's standard setting. Each crystal was relaxed beforehand in r²SCAN+rVV10 in VASP. The learned potential PET-MAD ranked its faces and endings, and with D3 chose the arrangement, and but for magnetic metals and some other magnets set the film's thinning and inner displacements and each slab's far face, which DFT holds as they are. r²SCAN+rVV10 in our DFT code (PAW, 480 eV, dipole correction) relaxed up to 6 Å on each side of the interface, and the same atoms of each slab alone, for up to three pairs of endings. The values are those of the pair with the highest work of separation less the cost of its two cuts, which is the potential's less what the bare slabs gain in DFT. Band edges are those of the unstrained bulk crystals in HSE06, plus any spin–orbit shift from r²SCAN in VASP, lined up by the atoms' potentials in each slab's middle, and followed to the interface along any field there.", "check_against_measurements": {"summary": "The valence offsets were compared with published measurements on 103 pairs, whatever face was measured, and the conduction offsets on 40, many of them derived from measured gaps. They were 0.91 and 0.93 eV off (root mean square). Half of the valence offsets were within 0.38 eV, but 19 missed by over 1 eV, and the worst by 3.9 eV. Sorted afterwards, those with a face that is said to be made neutral by a partly filled plane, or with a warning of a field, did no better than predicting no change, and those with a gap of over 6 eV were about 1.2 eV off. The work and the dipole are unchecked. About a fifth of the library was added after this comparison: most of its magnets, ordered alloys and semimetals, every crystal of over 24 atoms, and those with Pr, Nd or a noble gas.", "properties": {"valence offset": {"bar": "missed, with a mean error in a change of 0.92 eV, against a bar of 0.35 and 1.76 for predicting no change", "least_change_taken_as_resolved": "0.95 eV"}, "conduction offset": {"bar": "missed, with a mean error in a change of 0.70 eV, against a bar of 0.35 and 1.42 for predicting no change", "least_change_taken_as_resolved": "0.95 eV"}}}, "known_limit": "Where our DFT code holds a lanthanide's 4f shell in the core, it uses pslibrary's PAW files with an added f projector. That projector was set by agreement with VASP, so a repeat in VASP isn't wholly independent. Our DFT code often warns that a k-mesh, which is shifted off Γ, lacks the crystal's symmetry. For 107 bulk crystals with that warning, the HSE06 gaps were within 0.1 eV of VASP's. Its effect on the slabs is untested.", "warnings": ["The 4f electrons of Tb are held in the core, as for a trivalent atom, by pslibrary's PAW files with an added f projector that was set by agreement with VASP.", "Nothing tests how far the two crystals would react in time, or whether this interface could be grown. Other faces, endings or oxygen contents can give very different values."], "caution": "Some of these results are doubtful; see the notes after them.", "substrate": {"formula": "NbFeSb", "space_group": "F-43m", "lattice_lengths_A": [5.91, 5.91, 5.91], "face": "(110)", "cells_in_the_ending": 1, "outer_planes_before_relaxing": "NbFeSb, NbFeSb at 2.1 Å", "on_the_relaxed_bare_face": "each element's outermost atom lies at a depth of 0.0 Å for Sb, 0.3 Å for Nb and 0.3 Å for Fe", "hse06_gap_eV": 1.26, "r2scan_rvv10_gap_without_spin_orbit_coupling_eV": 0.75, "spin_orbit_coupling_included": true, "bare_ionisation_energy_eV": 4.7, "bare_electron_affinity_eV": 3.44}, "film": {"formula": "TbN", "space_group": "Fm-3m", "lattice_lengths_A": [4.916, 4.916, 4.916], "face": "(100)", "cells_in_the_ending": 1, "outer_planes_before_relaxing": "TbN, TbN at 2.5 Å", "on_the_relaxed_bare_face": "each element's outermost atom lies at a depth of 0.0 Å for Tb and 0.0 Å for N", "note": "The lattice lengths are the unstrained crystal's, and the bare levels the strained film's.", "hse06_gap_eV": 0.73, "r2scan_rvv10_gap_without_spin_orbit_coupling_eV": 0.28, "spin_orbit_coupling_included": true, "bare_ionisation_energy_eV": 4.0, "bare_electron_affinity_eV": 3.27}, "fit": "6 cells of TbN(100) on 3 of NbFeSb(110), with [011] along [1-1-2], in 74.1 Å² and 207 atoms; the film is strained by +4.1% and −1.8% in the plane and −0.4% along its normal", "values": {"valence_offset_eV": -0.51, "conduction_offset_eV": -1.04, "work_of_separation_J_per_m2": 1.72, "shortest_distance_across_A": 2.06, "interface_dipole_eV": -1.21, "alignment": "staggered (type II), with the lower conduction edge in TbN and the higher valence edge in NbFeSb"}, "standard_errors": {"valence_offset_eV": 0.2, "conduction_offset_eV": 0.2, "interface_dipole_eV": 0.2}, "definitions": {"valence_offset_eV": "The film's valence edge less the substrate's.", "conduction_offset_eV": "The film's conduction edge less the substrate's.", "work_of_separation_J_per_m2": "The energy to part the interface into two relaxed slabs, with the film still strained.", "shortest_distance_across_A": "The shortest distance between an atom of the substrate and one of the film.", "interface_dipole_eV": "How far joining raises the film's levels against the substrate's, from where a common vacuum level puts them.", "standard_errors": "Rough allowances for tied endings, a field in a slab, charge in r²SCAN's bands or a semimetal's gap on the k-mesh. They aren't statistical, and leave out the method's own error."}, "search": ["the learned potential PET-MAD, with D3's dispersion, relaxed 32 placings, and has a work of separation of 1.73 J/m² for this one", "NbFeSb ends, before relaxing and in one cell of its face, in NbFeSb, NbFeSb at 2.1 Å", "TbN ends, before relaxing and in one cell of its face, in TbN, TbN at 2.5 Å", "the potential has no spin, and was given Y in place of Tb"], "other_endings": [], "bonding": "shortest distance across 2.06 Å (N–Nb, the film's atom first); contacts within 1.17 times their covalent radii and 0.7 Å of both atoms' shortest: N–Nb 2.7 per nm² at 2.06 Å, N–Fe 2.7 per nm² at 2.13–2.17 Å, Tb–Sb 5.4 per nm² at 2.90–3.43 Å, Tb–Nb 2.7 per nm² at 2.97–3.34 Å, Tb–Fe 2.7 per nm² at 3.06–3.52 Å", "structure": {"cell_A": [[4.179, 5.91, 0.0], [-8.358, 5.91, 0.0], [0.0, 0.0, 57.6]], "symbols": "Nb Fe Sb Nb Fe Sb Nb Fe Sb Nb Fe Sb Nb Fe Sb Nb Fe Sb Nb Fe Sb Nb Fe Sb Nb Fe Sb Nb Fe Sb Nb Fe Sb Nb Fe Sb Nb Fe Sb Nb Fe Sb Nb Fe Sb Nb Fe Sb Nb Fe Sb Nb Fe Sb Nb Fe Sb Nb Fe Sb Nb Fe Sb Nb Fe Sb Nb Fe Sb Nb Fe Sb Nb Fe Sb Nb Fe Sb Nb Fe Sb Nb Fe Sb Nb Fe Sb Nb Fe Sb Nb Fe Sb Nb Fe Sb Nb Fe Sb Tb N Tb N Tb N Tb N Tb N Tb N Tb N Tb N Tb N Tb N Tb N Tb N Tb N Tb N Tb N Tb N Tb N Tb N Tb N Tb N Tb N Tb N Tb N Tb N Tb N Tb N Tb N Tb N Tb N Tb N Tb N Tb N Tb N Tb N Tb N Tb N Tb N Tb N Tb N Tb N Tb N Tb N Tb N Tb N Tb N Tb N Tb N Tb N Tb N Tb N Tb N Tb N Tb N Tb N", "substrate_atoms": 99, "positions_from_the_learned_potential_A": [[-4.18, 5.96, 7.58], [-2.09, 7.39, 7.64], [-4.18, 8.95, 7.28], [-2.09, 8.87, 9.48], [-4.18, 10.4, 9.54], [-2.09, 5.91, 9.61], [-4.18, 5.93, 11.67], [-2.09, 7.4, 11.68], [-4.18, 8.88, 11.62], [-2.09, 8.87, 13.74], [-4.18, 10.34, 13.74], [-6.27, 5.91, 13.74], [-4.18, 5.91, 15.83], [-2.09, 7.39, 15.83], [-4.18, 8.87, 15.83], [-2.09, 8.87, 17.92], [-4.18, 10.34, 17.92], [-2.09, 5.91, 17.92], [-4.18, 5.91, 20.01], [-2.09, 7.39, 20.01], [-4.18, 8.87, 20.01], [-2.09, 8.87, 22.1], [-4.18, 10.34, 22.1], [-2.09, 5.91, 22.1], [-4.15, 5.9, 24.19], [-2.09, 7.38, 24.23], [-4.17, 8.86, 24.14], [-2.14, 8.84, 26.25], [-4.16, 10.33, 26.21], [-2.07, 5.92, 26.42], [-4.33, 5.69, 28.33], [-2.28, 7.08, 28.83], [-4.21, 8.9, 28.32], [-0.0, 0.05, 7.58], [-6.27, 7.39, 7.64], [-0.0, 3.04, 7.28], [2.09, 2.96, 9.48], [0.0, 4.49, 9.54], [-6.27, 5.91, 9.61], [0.0, 0.02, 11.67], [-6.27, 7.4, 11.68], [-0.0, 2.97, 11.62], [2.09, 2.96, 13.74], [0.0, 4.43, 13.74], [2.09, 5.91, 13.74], [-8.36, 5.91, 15.83], [-6.27, 7.39, 15.83], [0.0, 2.96, 15.83], [2.09, 2.96, 17.92], [0.0, 4.43, 17.92], [-6.27, 5.91, 17.92], [0.0, 0.0, 20.01], [-6.27, 7.39, 20.01], [0.0, 2.96, 20.01], [-6.27, 8.87, 22.1], [0.0, 4.43, 22.1], [-6.27, 5.91, 22.1], [4.13, 5.92, 24.2], [-6.27, 7.4, 24.13], [-0.0, 2.96, 24.17], [-6.22, 8.9, 26.18], [0.01, 4.49, 26.22], [-6.3, 5.88, 26.16], [-8.02, 6.06, 28.73], [-6.21, 7.32, 28.13], [0.03, 2.93, 28.12], [-0.0, 5.96, 7.58], [-2.09, 1.48, 7.64], [-4.18, 3.04, 7.28], [-2.09, 2.96, 9.48], [-4.18, 4.49, 9.54], [2.09, 5.91, 9.61], [0.0, 5.93, 11.67], [-2.09, 1.49, 11.68], [-4.18, 2.97, 11.62], [-2.09, 2.96, 13.74], [-4.18, 4.43, 13.74], [-2.09, 5.91, 13.74], [0.0, 5.91, 15.83], [-2.09, 1.48, 15.83], [-4.18, 2.96, 15.83], [-2.09, 2.96, 17.92], [-4.18, 4.43, 17.92], [2.09, 5.91, 17.92], [0.0, 5.91, 20.01], [-2.09, 1.48, 20.01], [-4.18, 2.96, 20.01], [-2.09, 2.96, 22.1], [-4.18, 4.43, 22.1], [2.09, 5.91, 22.1], [0.02, 5.92, 24.25], [-2.09, 1.48, 24.24], [-0.01, 8.85, 24.16], [-2.12, 2.96, 26.25], [-4.18, 4.42, 26.21], [2.14, 5.95, 26.5], [0.03, 5.76, 28.72], [-2.1, 1.53, 28.74], [-0.12, 8.73, 28.22], [-3.01, 9.71, 50.32], [-4.75, 4.3, 50.29], [-4.74, 4.3, 47.96], [-3.01, 9.72, 47.98], [-2.31, 4.79, 45.53], [-4.75, 4.3, 45.53], [-4.75, 4.3, 43.09], [-0.22, 7.75, 43.09], [-3.01, 9.72, 40.64], [-4.75, 4.3, 40.64], [-4.75, 4.3, 38.19], [-5.1, 6.76, 38.19], [-3.01, 9.72, 35.74], [-4.75, 4.3, 35.74], [-4.72, 4.37, 33.32], [-2.96, 9.75, 33.28], [-2.85, 9.73, 30.93], [-4.71, 4.56, 30.93], [-0.22, 7.74, 50.32], [-1.96, 2.33, 50.29], [-1.96, 2.33, 47.96], [-0.22, 7.75, 47.98], [0.48, 2.82, 45.53], [-1.96, 2.33, 45.53], [-1.96, 2.33, 43.09], [2.57, 5.78, 43.09], [-0.22, 7.75, 40.64], [-1.96, 2.33, 40.64], [-1.96, 2.33, 38.19], [-2.31, 4.79, 38.19], [-0.22, 7.75, 35.74], [-1.96, 2.33, 35.74], [-1.95, 2.3, 33.31], [-0.22, 7.73, 33.32], [-0.17, 7.77, 31.02], [-2.0, 2.2, 30.89], [2.57, 5.77, 50.32], [-7.54, 6.27, 50.29], [-7.53, 6.27, 47.96], [2.56, 5.78, 47.98], [-5.1, 6.76, 45.53], [-7.53, 6.27, 45.53], [-7.53, 6.27, 43.09], [-3.01, 9.72, 43.09], [2.57, 5.78, 40.64], [-7.53, 6.27, 40.64], [-7.53, 6.27, 38.19], [0.48, 2.82, 38.19], [2.57, 5.78, 35.74], [-7.53, 6.27, 35.74], [-7.55, 6.24, 33.35], [2.54, 5.78, 33.34], [2.49, 5.63, 31.0], [-7.69, 6.11, 30.75], [-5.1, 6.76, 50.32], [-2.66, 7.25, 50.29], [-2.65, 7.25, 47.96], [-5.1, 6.76, 47.98], [-0.22, 7.75, 45.53], [-2.66, 7.25, 45.53], [-2.66, 7.25, 43.09], [-2.31, 4.79, 43.09], [-5.1, 6.76, 40.64], [-2.66, 7.25, 40.64], [-2.66, 7.25, 38.19], [-3.01, 9.72, 38.19], [-5.1, 6.76, 35.74], [-2.66, 7.25, 35.74], [-2.63, 7.26, 33.3], [-5.11, 6.77, 33.33], [-5.04, 6.92, 30.94], [-2.55, 7.28, 30.89], [-2.31, 4.79, 50.32], [0.13, 5.28, 50.29], [0.13, 5.28, 47.96], [-2.31, 4.79, 47.98], [2.57, 5.78, 45.53], [0.13, 5.28, 45.53], [0.13, 5.28, 43.09], [0.48, 2.82, 43.09], [-2.31, 4.79, 40.64], [0.13, 5.28, 40.64], [0.13, 5.28, 38.19], [-0.22, 7.75, 38.19], [-2.31, 4.79, 35.74], [0.13, 5.28, 35.74], [0.1, 5.26, 33.37], [-2.28, 4.8, 33.25], [-2.35, 4.76, 30.84], [0.09, 5.28, 30.71], [0.48, 2.82, 50.32], [-5.45, 9.22, 50.29], [-5.44, 9.22, 47.96], [0.47, 2.82, 47.98], [-3.01, 9.72, 45.53], [-5.44, 9.22, 45.53], [-5.44, 9.22, 43.09], [-5.1, 6.76, 43.09], [0.48, 2.82, 40.64], [-5.44, 9.22, 40.64], [-5.44, 9.22, 38.19], [2.57, 5.78, 38.19], [0.48, 2.82, 35.74], [-5.44, 9.22, 35.74], [-5.43, 9.21, 33.38], [0.42, 2.8, 33.32], [0.49, 2.77, 30.96], [-5.61, 9.2, 31.17]], "relaxed_positions_A": [[-4.18, 5.96, 7.58], [-2.09, 7.39, 7.64], [-4.18, 8.95, 7.28], [-2.09, 8.87, 9.48], [-4.18, 10.4, 9.54], [-2.09, 5.91, 9.61], [-4.18, 5.93, 11.67], [-2.09, 7.4, 11.68], [-4.18, 8.88, 11.62], [-2.09, 8.87, 13.74], [-4.18, 10.34, 13.74], [-6.27, 5.91, 13.74], [-4.18, 5.91, 15.83], [-2.09, 7.39, 15.83], [-4.18, 8.87, 15.83], [-2.09, 8.87, 17.92], [-4.18, 10.34, 17.92], [-2.09, 5.91, 17.92], [-4.18, 5.91, 20.01], [-2.09, 7.39, 20.01], [-4.18, 8.87, 20.01], [-2.09, 8.87, 22.1], [-4.18, 10.34, 22.1], [-2.09, 5.91, 22.1], [-4.16, 5.91, 24.19], [-2.1, 7.38, 24.24], [-4.17, 8.85, 24.14], [-2.15, 8.85, 26.25], [-4.16, 10.33, 26.19], [-2.05, 5.93, 26.41], [-4.29, 5.73, 28.31], [-2.24, 7.09, 28.82], [-4.2, 8.93, 28.31], [-0.0, 0.05, 7.58], [-6.27, 7.39, 7.64], [-0.0, 3.04, 7.28], [2.09, 2.96, 9.48], [0.0, 4.49, 9.54], [-6.27, 5.91, 9.61], [0.0, 0.02, 11.67], [-6.27, 7.4, 11.68], [-0.0, 2.97, 11.62], [2.09, 2.96, 13.74], [0.0, 4.43, 13.74], [2.09, 5.91, 13.74], [-8.36, 5.91, 15.83], [-6.27, 7.39, 15.83], [0.0, 2.96, 15.83], [2.09, 2.96, 17.92], [0.0, 4.43, 17.92], [-6.27, 5.91, 17.92], [0.0, 0.0, 20.01], [-6.27, 7.39, 20.01], [0.0, 2.96, 20.01], [-6.27, 8.87, 22.1], [0.0, 4.43, 22.1], [-6.27, 5.91, 22.1], [4.14, 5.91, 24.2], [-6.26, 7.4, 24.15], [0.01, 2.95, 24.16], [-6.22, 8.91, 26.19], [0.01, 4.48, 26.2], [-6.31, 5.89, 26.19], [-8.03, 6.05, 28.71], [-6.21, 7.33, 28.17], [0.02, 2.93, 28.11], [-0.0, 5.96, 7.58], [-2.09, 1.48, 7.64], [-4.18, 3.04, 7.28], [-2.09, 2.96, 9.48], [-4.18, 4.49, 9.54], [2.09, 5.91, 9.61], [0.0, 5.93, 11.67], [-2.09, 1.49, 11.68], [-4.18, 2.97, 11.62], [-2.09, 2.96, 13.74], [-4.18, 4.43, 13.74], [-2.09, 5.91, 13.74], [0.0, 5.91, 15.83], [-2.09, 1.48, 15.83], [-4.18, 2.96, 15.83], [-2.09, 2.96, 17.92], [-4.18, 4.43, 17.92], [2.09, 5.91, 17.92], [0.0, 5.91, 20.01], [-2.09, 1.48, 20.01], [-4.18, 2.96, 20.01], [-2.09, 2.96, 22.1], [-4.18, 4.43, 22.1], [2.09, 5.91, 22.1], [0.02, 5.91, 24.24], [-2.09, 1.49, 24.25], [-0.02, 8.85, 24.16], [-2.1, 2.99, 26.22], [-4.18, 4.42, 26.23], [2.14, 5.96, 26.5], [0.02, 5.75, 28.74], [-2.11, 1.57, 28.82], [-0.07, 8.73, 28.2], [-3.01, 9.68, 50.35], [-4.76, 4.26, 50.32], [-4.75, 4.26, 48.0], [-3.02, 9.68, 48.01], [-2.32, 4.76, 45.57], [-4.76, 4.26, 45.57], [-4.76, 4.26, 43.12], [-0.23, 7.71, 43.12], [-3.02, 9.68, 40.67], [-4.76, 4.26, 40.67], [-4.76, 4.26, 38.22], [-5.1, 6.73, 38.22], [-3.02, 9.68, 35.77], [-4.76, 4.26, 35.77], [-4.72, 4.32, 33.35], [-2.98, 9.71, 33.31], [-2.85, 9.71, 30.93], [-4.74, 4.51, 30.95], [-0.23, 7.71, 50.35], [-1.97, 2.29, 50.32], [-1.97, 2.29, 48.0], [-0.23, 7.71, 48.01], [0.47, 2.79, 45.57], [-1.97, 2.29, 45.57], [-1.97, 2.29, 43.12], [2.56, 5.74, 43.12], [-0.23, 7.71, 40.67], [-1.97, 2.29, 40.67], [-1.97, 2.29, 38.22], [-2.32, 4.76, 38.22], [-0.23, 7.71, 35.77], [-1.97, 2.29, 35.77], [-1.96, 2.27, 33.31], [-0.24, 7.7, 33.34], [-0.18, 7.73, 31.01], [-2.0, 2.16, 30.9], [2.56, 5.74, 50.35], [-7.54, 6.23, 50.32], [-7.54, 6.23, 48.0], [2.55, 5.74, 48.01], [-5.1, 6.73, 45.57], [-7.54, 6.23, 45.57], [-7.54, 6.23, 43.12], [-3.02, 9.68, 43.12], [2.56, 5.74, 40.67], [-7.54, 6.23, 40.67], [-7.54, 6.23, 38.22], [0.47, 2.79, 38.22], [2.56, 5.74, 35.77], [-7.54, 6.23, 35.77], [-7.54, 6.22, 33.37], [2.54, 5.74, 33.35], [2.5, 5.59, 31.0], [-7.7, 6.1, 30.75], [-5.1, 6.72, 50.35], [-2.67, 7.22, 50.32], [-2.66, 7.22, 48.0], [-5.11, 6.73, 48.01], [-0.23, 7.71, 45.57], [-2.67, 7.22, 45.57], [-2.67, 7.22, 43.12], [-2.32, 4.76, 43.12], [-5.1, 6.73, 40.67], [-2.67, 7.22, 40.67], [-2.67, 7.22, 38.22], [-3.02, 9.68, 38.22], [-5.1, 6.73, 35.77], [-2.67, 7.22, 35.77], [-2.63, 7.23, 33.32], [-5.13, 6.73, 33.35], [-5.02, 6.89, 30.95], [-2.58, 7.25, 30.92], [-2.32, 4.75, 50.35], [0.12, 5.25, 50.32], [0.12, 5.25, 48.0], [-2.32, 4.76, 48.01], [2.56, 5.74, 45.57], [0.12, 5.25, 45.57], [0.12, 5.25, 43.12], [0.47, 2.79, 43.12], [-2.32, 4.76, 40.67], [0.12, 5.25, 40.67], [0.12, 5.25, 38.22], [-0.23, 7.71, 38.22], [-2.32, 4.76, 35.77], [0.12, 5.25, 35.77], [0.1, 5.22, 33.38], [-2.3, 4.76, 33.27], [-2.36, 4.73, 30.84], [0.08, 5.26, 30.74], [0.47, 2.78, 50.35], [-5.46, 9.19, 50.32], [-5.45, 9.19, 48.0], [0.46, 2.79, 48.01], [-3.02, 9.68, 45.57], [-5.45, 9.19, 45.57], [-5.45, 9.19, 43.12], [-5.1, 6.73, 43.12], [0.47, 2.79, 40.67], [-5.45, 9.19, 40.67], [-5.45, 9.19, 38.22], [2.56, 5.74, 38.22], [0.47, 2.79, 35.77], [-5.45, 9.19, 35.77], [-5.44, 9.18, 33.38], [0.42, 2.77, 33.35], [0.47, 2.74, 30.96], [-5.64, 9.15, 31.16]], "largest_force_eV_per_A": 0.055}, "notes_on_the_results": {"warnings": ["The slab of NbFeSb carries a field, by which its levels are put 0.14 eV lower at the interface than in its middle. The values are less sure for that.", "Alone, the slab of NbFeSb has states deep in its gap, as a face that isn't fully reconstructed does. Its bare levels, the dipole and the work may therefore be far from a real surface's, and so may the line-up where the crystals hardly bond.", "In r²SCAN's narrower gaps the two crystals' bands overlap, so charge that passes between them may make the offsets too small."]}, "run_times": ["structure search with the learned potential PET-MAD and D3 (207 atoms): 325 s on 16 vCPUs (AMD EPYC).", "r²SCAN+rVV10 potentials and edges of a bulk crystal in our DFT code, 2 runs (2 to 3 atoms): 3 to 4 s each on 16 vCPUs (AMD EPYC).", "HSE06 band edges of a bulk crystal in our DFT code (3 atoms): 11 s on 16 vCPUs (AMD EPYC).", "HSE06 band edges of a bulk crystal in our DFT code (2 atoms): 8 s on 16 vCPUs (AMD EPYC).", "r²SCAN+rVV10 relaxation of a slab in our DFT code, 3 runs (99 to 207 atoms): 152 to 1,167 s each on 16 vCPUs (Intel Xeon).", "r²SCAN+rVV10 single point of a slab in our DFT code, 3 runs (99 to 207 atoms): 58 to 755 s each on 16 vCPUs (AMD EPYC, Intel Xeon)."]}